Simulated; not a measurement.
{"material": "F-43m TiCoSb(110) on I-42d ZnSnP₂(110)", "family": "junctions of semiconductors and insulators", "design": {"substrate": "ZnSnP2", "film": "TiCoSb", "fit": 1}, "method": "One abrupt interface between two stoichiometric slabs in vacuum, at 0 K, with the film strained to the substrate. Indices are on the axes of each space group's standard setting. Each crystal was relaxed beforehand in r²SCAN+rVV10 in VASP. The learned potential PET-MAD ranked its faces and endings, and with D3 chose the arrangement, and but for magnetic metals and some other magnets set the film's thinning and inner displacements and each slab's far face, which DFT holds as they are. r²SCAN+rVV10 in our DFT code (PAW, 480 eV, dipole correction) relaxed up to 6 Å on each side of the interface, and the same atoms of each slab alone, for up to three pairs of endings. The values are those of the pair with the highest work of separation less the cost of its two cuts, which is the potential's less what the bare slabs gain in DFT. Band edges are those of the unstrained bulk crystals in HSE06, plus any spin–orbit shift from r²SCAN in VASP, lined up by the atoms' potentials in each slab's middle, and followed to the interface along any field there.", "check_against_measurements": {"summary": "The valence offsets were compared with published measurements on 103 pairs, whatever face was measured, and the conduction offsets on 40, many of them derived from measured gaps. They were 0.91 and 0.93 eV off (root mean square). Half of the valence offsets were within 0.38 eV, but 19 missed by over 1 eV, and the worst by 3.9 eV. Sorted afterwards, those with a face that is said to be made neutral by a partly filled plane, or with a warning of a field, did no better than predicting no change, and those with a gap of over 6 eV were about 1.2 eV off. The work and the dipole are unchecked. About a fifth of the library was added after this comparison: most of its magnets, ordered alloys and semimetals, every crystal of over 24 atoms, and those with Pr, Nd or a noble gas.", "properties": {"valence offset": {"bar": "missed, with a mean error in a change of 0.92 eV, against a bar of 0.35 and 1.76 for predicting no change", "least_change_taken_as_resolved": "0.95 eV"}, "conduction offset": {"bar": "missed, with a mean error in a change of 0.70 eV, against a bar of 0.35 and 1.42 for predicting no change", "least_change_taken_as_resolved": "0.95 eV"}}}, "known_limit": "Our DFT code often warns that a k-mesh, which is shifted off Γ, lacks the crystal's symmetry. For 107 bulk crystals with that warning, the HSE06 gaps were within 0.1 eV of VASP's. Its effect on the slabs is untested.", "warnings": ["Nothing tests how far the two crystals would react in time, or whether this interface could be grown. Other faces, endings or oxygen contents can give very different values."], "caution": "Some of these results are doubtful; see the notes after them.", "substrate": {"formula": "ZnSnP2", "space_group": "I-42d", "lattice_lengths_A": [5.631, 5.631, 11.285], "face": "(110)", "cells_in_the_ending": 1, "outer_planes_before_relaxing": "ZnSnP₂, ZnSnP₂ at 2.1 Å", "on_the_relaxed_bare_face": "each element's outermost atom lies at a depth of 0.0 Å for P, 0.7 Å for Sn and 0.7 Å for Zn", "hse06_gap_eV": 1.72, "r2scan_rvv10_gap_without_spin_orbit_coupling_eV": 1.29, "spin_orbit_coupling_included": true, "bare_ionisation_energy_eV": 5.62, "bare_electron_affinity_eV": 3.9}, "film": {"formula": "TiCoSb", "space_group": "F-43m", "lattice_lengths_A": [5.84, 5.84, 5.84], "face": "(110)", "cells_in_the_ending": 1, "outer_planes_before_relaxing": "TiCoSb, TiCoSb at 2.1 Å", "on_the_relaxed_bare_face": "each element's outermost atom lies at a depth of 0.0 Å for Sb, 0.4 Å for Ti and 0.4 Å for Co", "note": "The lattice lengths are the unstrained crystal's, and the bare levels the strained film's.", "hse06_gap_eV": 1.4, "r2scan_rvv10_gap_without_spin_orbit_coupling_eV": 1.21, "spin_orbit_coupling_included": true, "bare_ionisation_energy_eV": 4.79, "bare_electron_affinity_eV": 3.39}, "fit": "2 cells of TiCoSb(110) on 1 of ZnSnP₂(110), with [1-1-2] along [1-11], in 44.9 Å² and 114 atoms; the film is strained by −3.4% and −3.6% in the plane and +2.6% along its normal", "values": {"valence_offset_eV": 0.52, "conduction_offset_eV": 0.21, "work_of_separation_J_per_m2": 2.63, "shortest_distance_across_A": 2.17, "interface_dipole_eV": -0.3, "alignment": "staggered (type II), with the lower conduction edge in ZnSnP₂ and the higher valence edge in TiCoSb"}, "standard_errors": {}, "definitions": {"valence_offset_eV": "The film's valence edge less the substrate's.", "conduction_offset_eV": "The film's conduction edge less the substrate's.", "work_of_separation_J_per_m2": "The energy to part the interface into two relaxed slabs, with the film still strained.", "shortest_distance_across_A": "The shortest distance between an atom of the substrate and one of the film.", "interface_dipole_eV": "How far joining raises the film's levels against the substrate's, from where a common vacuum level puts them."}, "search": ["the learned potential PET-MAD, with D3's dispersion, relaxed 32 placings, and has a work of separation of 2.74 J/m² for this one", "ZnSnP₂ ends, before relaxing and in one cell of its face, in ZnSnP₂, ZnSnP₂ at 2.1 Å", "TiCoSb ends, before relaxing and in one cell of its face, in TiCoSb, TiCoSb at 2.1 Å"], "other_endings": [], "bonding": "shortest distance across 2.17 Å (Co–P, the film's atom first); contacts within 1.17 times their covalent radii and 0.7 Å of both atoms' shortest: Co–P 4.5 per nm² at 2.17–2.21 Å, Ti–Zn 2.2 per nm² at 2.59 Å, Ti–P 8.9 per nm² at 2.66–2.86 Å, Sb–Zn 2.2 per nm² at 2.71 Å, Ti–Sn 2.2 per nm² at 2.73 Å, Sb–Sn 2.2 per nm² at 2.85 Å", "structure": {"cell_A": [[6.906, 0.0, 0.0], [-2.315, 6.506, 0.0], [0.0, 0.0, 60.48]], "symbols": "P Zn Sn P P Zn Sn P P Zn Sn P P Zn Sn P P Zn Sn P P Zn Sn P P Zn Sn P P Zn Sn P P Zn Sn P P Zn Sn P P Zn Sn P P Zn Sn P Ti Co Sb Ti Co Sb Ti Co Sb Ti Co Sb Ti Co Sb Ti Co Sb Ti Co Sb Ti Co Sb Ti Co Sb Ti Co Sb Ti Co Sb Ti Co Sb Ti Co Sb Ti Co Sb Ti Co Sb Ti Co Sb Ti Co Sb Ti Co Sb Ti Co Sb Ti Co Sb Ti Co Sb Ti Co Sb", "substrate_atoms": 48, "positions_from_the_learned_potential_A": [[5.89, 0.79, 7.54], [-0.83, 3.08, 8.13], [1.4, 6.22, 8.1], [1.23, 3.89, 7.47], [4.52, 3.98, 9.62], [2.24, 3.29, 9.57], [-2.28, 6.5, 9.68], [2.36, 0.92, 9.79], [1.2, 4.12, 11.58], [1.15, 6.5, 11.71], [5.74, 3.24, 11.7], [5.72, 0.73, 11.78], [2.25, 0.74, 13.59], [0.0, 0.0, 13.68], [2.3, 3.25, 13.68], [4.65, 4.14, 13.77], [5.8, 0.88, 15.58], [-1.16, 3.25, 15.67], [3.45, 0.0, 15.67], [1.09, 4.0, 15.76], [4.55, 4.0, 17.58], [2.3, 3.25, 17.66], [0.0, 0.0, 17.66], [2.35, 0.88, 17.75], [1.19, 4.14, 19.57], [3.45, 0.0, 19.65], [-1.16, 3.25, 19.65], [5.7, 0.74, 19.74], [2.25, 0.74, 21.56], [0.0, 0.0, 21.64], [2.3, 3.25, 21.64], [4.65, 4.14, 21.73], [5.8, 0.88, 23.55], [-1.16, 3.25, 23.63], [3.45, 0.0, 23.63], [1.09, 4.0, 23.72], [4.56, 3.99, 25.57], [2.32, 3.23, 25.56], [0.01, 0.0, 25.6], [2.36, 0.87, 25.75], [1.17, 4.18, 27.41], [3.41, 0.03, 27.72], [5.74, 3.27, 27.66], [5.69, 0.75, 27.66], [2.4, 0.63, 29.78], [0.08, 0.04, 29.41], [2.26, 3.21, 29.37], [4.7, 4.11, 29.84], [-1.21, 5.77, 52.7], [3.37, 0.09, 52.65], [5.75, 0.85, 53.01], [2.18, 5.81, 50.78], [6.79, 0.12, 50.7], [4.5, 4.17, 50.66], [-1.28, 5.81, 48.58], [3.31, 0.13, 48.56], [5.65, 0.92, 48.62], [2.16, 5.81, 46.49], [6.75, 0.14, 46.49], [4.49, 4.18, 46.49], [-1.29, 5.81, 44.37], [3.3, 0.14, 44.38], [5.64, 0.92, 44.37], [2.16, 5.81, 42.26], [6.75, 0.14, 42.26], [4.49, 4.18, 42.26], [-1.29, 5.81, 40.14], [3.3, 0.14, 40.14], [5.64, 0.92, 40.14], [2.16, 5.81, 38.02], [6.75, 0.14, 38.02], [4.49, 4.18, 38.02], [-1.29, 5.81, 35.93], [3.31, 0.14, 35.94], [5.65, 0.92, 35.92], [2.18, 5.83, 33.8], [6.76, 0.14, 33.82], [4.49, 4.19, 33.84], [-1.28, 5.83, 31.73], [3.27, 0.17, 31.75], [5.67, 0.9, 31.63], [3.4, 2.51, 52.7], [5.67, 3.34, 52.65], [1.14, 4.1, 53.01], [-0.12, 2.55, 50.78], [2.18, 3.37, 50.7], [2.2, 0.92, 50.66], [3.33, 2.56, 48.58], [5.61, 3.39, 48.56], [1.04, 4.17, 48.62], [-0.13, 2.56, 46.49], [2.14, 3.39, 46.49], [2.19, 0.92, 46.49], [3.32, 2.56, 44.37], [5.6, 3.39, 44.38], [1.03, 4.18, 44.37], [-0.13, 2.56, 42.26], [2.14, 3.39, 42.26], [2.19, 0.92, 42.26], [3.32, 2.56, 40.14], [5.6, 3.39, 40.14], [1.03, 4.18, 40.14], [-0.13, 2.56, 38.02], [2.14, 3.39, 38.02], [2.19, 0.92, 38.02], [3.32, 2.56, 35.92], [5.6, 3.39, 35.93], [1.04, 4.17, 35.91], [-0.14, 2.54, 33.8], [2.16, 3.38, 33.82], [2.19, 0.91, 33.85], [3.35, 2.53, 31.79], [5.54, 3.42, 31.73], [1.01, 4.19, 31.75]], "relaxed_positions_A": [[5.89, 0.79, 7.54], [-0.83, 3.08, 8.13], [1.4, 6.22, 8.1], [1.23, 3.89, 7.47], [4.52, 3.98, 9.62], [2.24, 3.29, 9.57], [-2.28, 6.5, 9.68], [2.36, 0.92, 9.79], [1.2, 4.12, 11.58], [1.15, 6.5, 11.71], [5.74, 3.24, 11.7], [5.72, 0.73, 11.78], [2.25, 0.74, 13.59], [0.0, 0.0, 13.68], [2.3, 3.25, 13.68], [4.65, 4.14, 13.77], [5.8, 0.88, 15.58], [-1.16, 3.25, 15.67], [3.45, 0.0, 15.67], [1.09, 4.0, 15.76], [4.55, 4.0, 17.58], [2.3, 3.25, 17.66], [0.0, 0.0, 17.66], [2.35, 0.88, 17.75], [1.19, 4.14, 19.57], [3.45, 0.0, 19.65], [-1.16, 3.25, 19.65], [5.7, 0.74, 19.74], [2.25, 0.74, 21.56], [0.0, 0.0, 21.64], [2.3, 3.25, 21.64], [4.65, 4.14, 21.73], [5.8, 0.88, 23.55], [-1.16, 3.25, 23.63], [3.45, 0.0, 23.63], [1.09, 4.0, 23.72], [4.56, 3.99, 25.56], [2.32, 3.23, 25.57], [0.01, -0.0, 25.61], [2.36, 0.88, 25.75], [1.16, 4.19, 27.4], [3.4, 0.04, 27.74], [5.72, 3.28, 27.69], [5.68, 0.75, 27.66], [2.42, 0.64, 29.81], [0.06, 0.05, 29.41], [2.25, 3.21, 29.36], [4.7, 4.1, 29.89], [-1.18, 5.74, 52.75], [3.41, 0.06, 52.71], [5.79, 0.82, 53.06], [2.21, 5.78, 50.83], [6.82, 0.09, 50.75], [4.53, 4.15, 50.71], [-1.25, 5.79, 48.63], [3.35, 0.11, 48.62], [5.69, 0.89, 48.67], [2.2, 5.79, 46.55], [6.79, 0.12, 46.55], [4.52, 4.15, 46.55], [-1.26, 5.79, 44.43], [3.34, 0.12, 44.43], [5.68, 0.9, 44.43], [2.2, 5.79, 42.31], [6.79, 0.12, 42.31], [4.52, 4.15, 42.31], [-1.26, 5.79, 40.19], [3.34, 0.12, 40.2], [5.68, 0.9, 40.19], [2.2, 5.79, 38.08], [6.79, 0.12, 38.08], [4.52, 4.15, 38.08], [-1.26, 5.79, 35.97], [3.34, 0.11, 35.96], [5.68, 0.9, 35.96], [2.21, 5.81, 33.82], [6.78, 0.12, 33.84], [4.52, 4.17, 33.86], [-1.26, 5.82, 31.68], [3.3, 0.15, 31.77], [5.69, 0.89, 31.66], [3.43, 2.49, 52.75], [5.7, 3.32, 52.71], [1.18, 4.07, 53.06], [-0.09, 2.53, 50.83], [2.21, 3.34, 50.75], [2.23, 0.89, 50.71], [3.36, 2.53, 48.63], [5.64, 3.36, 48.62], [1.08, 4.15, 48.67], [-0.1, 2.54, 46.55], [2.18, 3.37, 46.55], [2.22, 0.9, 46.55], [3.36, 2.54, 44.43], [5.63, 3.37, 44.43], [1.07, 4.15, 44.43], [-0.1, 2.54, 42.31], [2.18, 3.37, 42.31], [2.22, 0.9, 42.31], [3.36, 2.54, 40.19], [5.63, 3.37, 40.2], [1.07, 4.15, 40.19], [-0.1, 2.54, 38.08], [2.18, 3.37, 38.08], [2.22, 0.9, 38.08], [3.35, 2.54, 35.96], [5.63, 3.37, 35.96], [1.07, 4.15, 35.95], [-0.12, 2.52, 33.82], [2.19, 3.36, 33.83], [2.21, 0.89, 33.87], [3.37, 2.5, 31.75], [5.57, 3.4, 31.74], [1.03, 4.18, 31.76]], "largest_force_eV_per_A": 0.012}, "notes_on_the_results": {"warnings": ["Alone, the slab of TiCoSb has states deep in its gap, as a face that isn't fully reconstructed does. Its bare levels, the dipole and the work may therefore be far from a real surface's, and so may the line-up where the crystals hardly bond."]}, "run_times": ["structure search with the learned potential PET-MAD and D3 (114 atoms): 231 s on 16 vCPUs (AMD EPYC).", "r²SCAN+rVV10 potentials and edges of a bulk crystal in our DFT code, 2 runs (3 to 8 atoms): 7 to 10 s each on 16 vCPUs (AMD EPYC, Intel Xeon).", "HSE06 band edges of a bulk crystal in our DFT code, 2 runs (3 to 8 atoms): 9 s each on 16 vCPUs (AMD EPYC).", "r²SCAN+rVV10 relaxation of a slab in our DFT code, 3 runs (48 to 114 atoms): 91 to 1,028 s each on 16 vCPUs (Intel Xeon).", "r²SCAN+rVV10 single point of a slab in our DFT code, 3 runs (48 to 114 atoms): 55 to 361 s each on 16 vCPUs (Intel Xeon)."]}